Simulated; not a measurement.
{"property": "ideal shear strength", "host": "LiF", "host_structure": "rock-salt", "load": "shear on (1 1 1) along [1 1 -2]", "series": ["Ideal strengths of rock-salt LiF", "The ideal strength of rock-salt crystals in shear on (1 1 1) along [1 1 -2]"], "definition": "The crystal's (1 1 1) planes, whose normal is z, are sheared evenly towards [1 1 -2], which is x, with its atoms and the other five stresses relaxed. The ideal strength is the first peak of the true stress against the engineering strain, along a path that keeps the cell's periodicity and the symmetry that the load leaves. It is an upper bound for a crystal with no defects, and real ones usually fail far below it.", "method": "r²SCAN, PBEsol and RPBE each relaxed the crystal and followed its own path, in VASP 6.6.1 (a patched build), in a cell of 2 atoms with 1,000 k-points and Gaussian smearing of 0.07 eV. All values are from plane waves to 600 eV and the PAW datasets Li_sv_GW and F_GW_new. Stresses were corrected for the basis's Pulay stress. An optimiser of ours relaxed whatever the load's symmetry leaves free, until what was left should change the stress by about 1% or 0.02 GPa, though a point, even the peak, can be some 6% high where the crystal is about to give way. The highest point was then nudged, within that symmetry, and relaxed again more tightly. A fall of under 2% or 0.03 GPa isn't counted as a peak. The peak is the highest calculated point, so its strain can be off by half a step, and its stress can be about 2% low. HSE06 is a single point at r²SCAN's peak, on 343 k-points. Its stress is the slope of its energy along that path, with r²SCAN's change to the finer mesh added, so it only estimates its own peak. The runs had no spin. r²SCAN's path was tested near its highest stress, and further back if it was unstable there. The test took the phonons by finite displacements (Phonopy), at the 16 wavevectors of a supercell of 32 atoms with 27 k-points, and long waves in every direction from the elastic constants under that stress. It misses instabilities at other wavevectors, and any that has healed by that strain. Wavevectors are in the conventional cell's reciprocal vectors. A long wave's stiffness isn't given where a phonon at Γ is imaginary. Gaps are those on the k-mesh. There is no spin–orbit coupling, zero-point motion or temperature.", "known_errors": "On the cases calculated so far, the main method missed its check against published measurements, most of them taken from abstracts or at second hand: a crystal's lowest limit in shear differed from the stress at an indenter's first pop-in by 38% (1.9 GPa) at the median of 22 crystals, and was the higher in 12, and the order was right in 83% of the pairs whose measurements differ by over 30%. In a sample of cases, a finer k-mesh with less smearing moved most peaks by under 1%, but several metals' by up to 7%. Where a curve pauses, the mesh can also decide whether that pause counts as the first peak, and so change the value severalfold. Single points in a second code, our DFT code, on the same structures gave most peak stresses within 2%, and all over 1 GPa within 6%. Where PBEsol's peak was estimated in the same way as HSE06's, as a test, it missed that functional's own by 1% at the median, but by over 10% in a few cases.", "peak_stress_GPa": {"r2SCAN": 12.6, "PBEsol": 10.8, "RPBE": 6.62, "HSE06": 10.5}, "agreement": "The methods span 5.98 GPa, or 59% of their mean size.", "strain_at_the_peak_percent": {"r2SCAN": 42.0, "PBEsol": 42.0, "RPBE": 35.0}, "how_the_path_ends": {"r2SCAN, PBEsol and RPBE": "The stress passes through a smooth peak."}, "earlier_instability": "In r²SCAN the path becomes unstable at about 17.9% strain and 8.9 GPa, which is 71% of its highest stress, by a soft phonon at Γ. Beyond that the crystal would leave this path. It may fail there, or turn into a less symmetric form that carries more, which wasn't followed.", "peak_stress_over_modulus_under_this_load_r2SCAN": 0.238, "unstrained_crystal": {"space_group": "Fm-3m (225)", "conventional_cell_to_which_the_indices_refer": {"r2SCAN": {"a_ang": 3.989}, "PBEsol": {"a_ang": 4.008}, "RPBE": {"a_ang": 4.152}}, "modulus_under_this_load_from_the_elastic_constants_r2SCAN_GPa": 53, "the_same_from_a_parabola_through_the_path's_first_three_points_r2SCAN_GPa": 54, "structure_r2SCAN": {"cell_ang": [[-0.814, 1.41, 2.303], [-0.814, -1.41, 2.303], [1.629, 0.0, 2.303]], "atoms_ang": ["Li 0.000 0.000 0.000", "F 0.000 0.000 3.455"]}}, "path_r2SCAN": {"columns": ["strain_percent", "stress_GPa", "energy_meV_per_atom", "volume_change_percent", "strain_along_z_percent", "the_Li–F_bond_that_stretches_most_ang", "gap_eV"], "rows": ["0.0 | 0.0 | 0.0 | 0.0 | 0.0 | 1.995 | 10.31", "1.4 | 0.76 | 0.3 | 0.0 | 0.0 | 2.002 | 10.29", "3.5 | 1.87 | 1.6 | 0.1 | 0.1 | 2.014 | 10.24", "7.0 | 3.83 | 6.6 | 0.6 | 0.4 | 2.036 | 10.12", "10.5 | 5.67 | 14.9 | 1.4 | 1.0 | 2.059 | 9.96", "14.0 | 7.33 | 26.1 | 2.4 | 1.7 | 2.084 | 9.79", "17.5 | 8.75 | 40.0 | 3.6 | 2.5 | 2.111 | 9.6", "21.0 | 9.97 | 56.0 | 5.1 | 3.5 | 2.141 | 9.39", "24.5 | 10.9 | 73.9 | 7.0 | 4.6 | 2.172 | 9.17", "28.0 | 11.5 | 93.2 | 9.1 | 5.8 | 2.206 | 8.95", "31.5 | 12.1 | 113.2 | 11.3 | 7.0 | 2.24 | 8.74", "35.0 | 12.3 | 134.1 | 13.7 | 8.3 | 2.276 | 8.53", "38.5 | 12.6 | 155.4 | 16.2 | 9.5 | 2.313 | 8.33", "42.0 | 12.6 | 176.8 | 18.8 | 10.7 | 2.35 | 8.15", "45.5 | 12.5 | 198.1 | 21.6 | 12.0 | 2.389 | 7.97", "49.0 | 12.2 | 219.1 | 24.9 | 13.3 | 2.43 | 7.79"]}, "tests_of_stability_r2SCAN": {"columns": ["strain_percent", "lowest_phonon", "stiffness_of_the_softest_long_wave_GPa"], "rows": ["14.0 | 4.63 THz at Γ | 23.6", "17.5 | 1.71 THz at Γ | 18.7", "21.0 | 4.59i THz at Γ | –", "35.0 | 8.30i THz at Γ | –"]}, "path_PBEsol_strain_percent_and_stress_GPa": "0.0 0.0; 1.4 0.66; 3.5 1.65; 7.0 3.3; 10.5 4.87; 14.0 6.29; 17.5 7.53; 21.0 8.55; 24.5 9.34; 28.0 9.95; 31.5 10.4; 35.0 10.7; 38.5 10.7; 42.0 10.8; 45.5 10.6; 49.0 10.4", "path_RPBE_strain_percent_and_stress_GPa": "0.0 0.0; 1.4 0.41; 3.5 1.05; 7.0 2.12; 10.5 3.14; 14.0 4.07; 17.5 4.86; 21.0 5.53; 24.5 6.01; 28.0 6.36; 31.5 6.54; 35.0 6.62; 38.5 6.57; 42.0 6.43", "at_the_highest_stress_r2SCAN": {"space_group": "C2/m (12)", "stresses_xx_yy_zz_yz_xz_xy_GPa_tension_positive": [0.0, -0.01, -0.02, 0.0, 12.6, 0.0], "bonds_in_the_cell_with_their_lengths_unstrained_and_here_ang": ["4 Li–F: 1.99 to 2.35", "2 Li–F: 1.99 to 1.75"], "structure": {"cell_ang": [[0.124, 1.461, 2.55], [0.124, -1.461, 2.55], [2.654, 0.0, 2.55]], "atoms_ang": ["Li 0.000 0.000 0.000", "F 1.451 0.000 3.825"]}}, "gaps_there_on_HSE06's_mesh_eV": {"HSE06": 9.49, "r2SCAN": 8.15}, "run_times": ["r²SCAN relaxation of the crystal, in VASP (2 atoms): 60 s on 16 vCPUs (AMD EPYC).", "r²SCAN relaxations along the path, in VASP (2 atoms): 623 s on 16 vCPUs (AMD EPYC).", "HSE06 single point at the peak, in VASP (2 atoms): 149 s on 32 vCPUs (AMD EPYC).", "r²SCAN single point at the peak, in VASP (2 atoms): 20 s on 16 vCPUs (AMD EPYC).", "r²SCAN phonons and stiffness of the unstrained crystal, in VASP (32 atoms): 266 s on 32 vCPUs (Intel Xeon).", "r²SCAN phonons and stiffness of the strained crystal, in VASP, 4 runs (32 atoms): 358 to 839 s each on 32 vCPUs (AMD EPYC, Intel Xeon).", "PBEsol relaxation of the crystal, in VASP (2 atoms): 10 s on 16 vCPUs (AMD EPYC).", "PBEsol relaxations along the path, in VASP (2 atoms): 156 s on 16 vCPUs (AMD EPYC).", "RPBE relaxation of the crystal, in VASP (2 atoms): 12 s on 16 vCPUs (AMD EPYC).", "RPBE relaxations along the path, in VASP (2 atoms): 104 s on 16 vCPUs (Intel Xeon)."]}